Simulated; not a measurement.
{"series": "Ideal strengths of wurtzite InN", "what_changes": "the load", "about": "These values are gathered from the members' own records, and the series may have further members that aren't given here. A pair of members is compared in the methods that have both. The methods disagree on it if two put it in opposite orders, each by more than any stated margin, and it's otherwise too close to tell if one is within that margin. Signs are counted likewise. A percentage is null where the mean size is within the margin. Agreement between methods doesn't show that they're right.", "quantities": [{"quantity": "the peak stress, in GPa", "methods_and_checks": [{"for": ["tension along [0 0 0 1]", "tension along [1 0 -1 0]", "tension along [2 -1 -1 0]"], "about": "The ideal strength is the first peak of the true stress against the engineering strain, along a path that keeps the cell's periodicity and the symmetry that the load leaves. It is an upper bound for a crystal with no defects, and real ones usually fail far below it. Each functional followed its own path in VASP 6.6.1 (a patched build), but any value of HSE06's is an estimate from a single point. On the cases calculated so far, the main method missed its check against published measurements, most of them taken from abstracts or at second hand: the limit in tension should be at least the strength of the best whiskers, nanowires and sheets, and was 2.4 times that at the median of 31 axes. But it was over 10% below in 5, mostly fcc metals along [1 1 0], whose measurements are themselves doubtful. Over all, the order was right in 84% of the pairs whose measurements differ by over 30%."}, {"for": ["shear on (0 0 0 1) along [1 -1 0 0]", "shear on (0 0 0 1) along [2 -1 -1 0]", "shear on (1 0 -1 0) along [-1 2 -1 0]"], "about": "The ideal strength is the first peak of the true stress against the engineering strain, along a path that keeps the cell's periodicity and the symmetry that the load leaves. It is an upper bound for a crystal with no defects, and real ones usually fail far below it. Each functional followed its own path in VASP 6.6.1 (a patched build), but any value of HSE06's is an estimate from a single point. On the cases calculated so far, the main method missed its check against published measurements, most of them taken from abstracts or at second hand: a crystal's lowest limit in shear differed from the stress at an indenter's first pop-in by 38% (1.9 GPa) at the median of 22 crystals, and was the higher in 12, and the order was right in 83% of the pairs whose measurements differ by over 30%."}], "members": [{"member": "tension along [0 0 0 1]", "r2SCAN": 25.0, "PBEsol": 24.6, "RPBE": 18.2, "HSE06": 25.3}, {"member": "tension along [1 0 -1 0]", "r2SCAN": 23.6, "PBEsol": 23.1, "RPBE": 21.3, "HSE06": 25.8}, {"member": "tension along [2 -1 -1 0]", "r2SCAN": 19.7, "PBEsol": 19.1, "RPBE": 18.9, "HSE06": 21.8}, {"member": "shear on (0 0 0 1) along [1 -1 0 0]", "r2SCAN": 10.6, "PBEsol": 9.99, "RPBE": 10.1, "HSE06": 11.6}, {"member": "shear on (0 0 0 1) along [2 -1 -1 0]", "r2SCAN": 9.05, "PBEsol": 8.57, "RPBE": 8.67, "HSE06": 9.9}, {"member": "shear on (1 0 -1 0) along [-1 2 -1 0]", "r2SCAN": 9.08, "PBEsol": 8.75, "RPBE": 8.95, "HSE06": 9.97}], "agreement": {"margin": 0.2, "all methods": {"on_each_member's_sign": {"agree": 6, "disagree": 0}, "on_each_pair's_order": {"agree": 12, "disagree": 2, "too_close_to_tell": 1}}, "PBEsol against r2SCAN": {"on_each_member's_sign": {"agree": 6, "disagree": 0}, "on_each_pair's_order": {"agree": 14, "disagree": 0, "too_close_to_tell": 1}, "mean_difference": -0.487, "mean_absolute_difference_as_percent_of_the_mean_size": 3.0, "mean_absolute_difference_in_changes_between_members_as_percent_of_their_mean_size": 1.5}, "RPBE against r2SCAN": {"on_each_member's_sign": {"agree": 6, "disagree": 0}, "on_each_pair's_order": {"agree": 12, "disagree": 2, "too_close_to_tell": 1}, "mean_difference": -1.82, "mean_absolute_difference_as_percent_of_the_mean_size": 11.2, "mean_absolute_difference_in_changes_between_members_as_percent_of_their_mean_size": 29.8}, "HSE06 against r2SCAN": {"on_each_member's_sign": {"agree": 6, "disagree": 0}, "on_each_pair's_order": {"agree": 13, "disagree": 1, "too_close_to_tell": 1}, "mean_difference": 1.22, "mean_absolute_difference_as_percent_of_the_mean_size": 7.6, "mean_absolute_difference_in_changes_between_members_as_percent_of_their_mean_size": 10.1}}}, {"quantity": "the strain at the peak, in per cent", "methods_and_checks": [{"for": ["tension along [0 0 0 1]", "tension along [1 0 -1 0]", "tension along [2 -1 -1 0]"], "about": "The ideal strength is the first peak of the true stress against the engineering strain, along a path that keeps the cell's periodicity and the symmetry that the load leaves. It is an upper bound for a crystal with no defects, and real ones usually fail far below it. Each functional followed its own path in VASP 6.6.1 (a patched build), but any value of HSE06's is an estimate from a single point. On the cases calculated so far, the main method missed its check against published measurements, most of them taken from abstracts or at second hand: the limit in tension should be at least the strength of the best whiskers, nanowires and sheets, and was 2.4 times that at the median of 31 axes. But it was over 10% below in 5, mostly fcc metals along [1 1 0], whose measurements are themselves doubtful. Over all, the order was right in 84% of the pairs whose measurements differ by over 30%."}, {"for": ["shear on (0 0 0 1) along [1 -1 0 0]", "shear on (0 0 0 1) along [2 -1 -1 0]", "shear on (1 0 -1 0) along [-1 2 -1 0]"], "about": "The ideal strength is the first peak of the true stress against the engineering strain, along a path that keeps the cell's periodicity and the symmetry that the load leaves. It is an upper bound for a crystal with no defects, and real ones usually fail far below it. Each functional followed its own path in VASP 6.6.1 (a patched build), but any value of HSE06's is an estimate from a single point. On the cases calculated so far, the main method missed its check against published measurements, most of them taken from abstracts or at second hand: a crystal's lowest limit in shear differed from the stress at an indenter's first pop-in by 38% (1.9 GPa) at the median of 22 crystals, and was the higher in 12, and the order was right in 83% of the pairs whose measurements differ by over 30%."}], "members": [{"member": "tension along [0 0 0 1]", "r2SCAN": 16.3, "PBEsol": 16.5, "RPBE": 14.2}, {"member": "tension along [1 0 -1 0]", "r2SCAN": 16.9, "PBEsol": 17.5, "RPBE": 20.0}, {"member": "tension along [2 -1 -1 0]", "r2SCAN": 18.7, "PBEsol": 18.9, "RPBE": 22.5}, {"member": "shear on (0 0 0 1) along [1 -1 0 0]", "r2SCAN": 33.5, "PBEsol": 35.0, "RPBE": 35.0}, {"member": "shear on (0 0 0 1) along [2 -1 -1 0]", "r2SCAN": 28.0, "PBEsol": 26.6, "RPBE": 28.0}, {"member": "shear on (1 0 -1 0) along [-1 2 -1 0]", "r2SCAN": 24.5, "PBEsol": 24.5, "RPBE": 24.5}], "agreement": {"margin": 2.0, "all methods": {"on_each_member's_sign": {"agree": 6, "disagree": 0}, "on_each_pair's_order": {"agree": 12, "disagree": 0, "too_close_to_tell": 3}}, "PBEsol against r2SCAN": {"on_each_member's_sign": {"agree": 6, "disagree": 0}, "on_each_pair's_order": {"agree": 13, "disagree": 0, "too_close_to_tell": 2}, "mean_difference": 0.183, "mean_absolute_difference_as_percent_of_the_mean_size": 2.8, "mean_absolute_difference_in_changes_between_members_as_percent_of_their_mean_size": 13.0}, "RPBE against r2SCAN": {"on_each_member's_sign": {"agree": 6, "disagree": 0}, "on_each_pair's_order": {"agree": 12, "disagree": 0, "too_close_to_tell": 3}, "mean_difference": 1.05, "mean_absolute_difference_as_percent_of_the_mean_size": 7.6, "mean_absolute_difference_in_changes_between_members_as_percent_of_their_mean_size": 32.2}}}]}